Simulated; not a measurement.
{"formula": "YIr6Ge3Si", "space_group": "P-6m2", "property": "Bader charges", "method": {"name": "r²SCAN, with Bader's analysis of the density", "program": "our DFT code", "known_error": "In our tests on over 100 crystals, our DFT code's and VASP's mean charges of an element differed by 0.01 e in the median, and by about 0.3 e at most, in perchlorates, where our DFT code's match a calculation with all the electrons."}, "notes": ["Sites are numbered by element in the order of the structure's list, and are given only where an element's atoms differ by 0.05 e or more.", "A Bader charge is not an oxidation state: in a salt it's usually smaller, and in an alloy it also counts how the atoms share the space.", "Our own script averages the atoms' charges, and gives any maximum of the density on a bond between two like atoms of a non-metal or metalloid to those atoms.", "Electrons between the atoms, as in an electride, count as an atom's unless the density has a maximum there.", "The values leave out spin–orbit coupling."], "structure": {"cell": {"a": 7.113, "c": 3.858}, "sites": [["Y", "1a", 0, 0, 0], ["Ir", "3j", 0.5303, 0.4697, 0], ["Ir", "3k", 0.2018, 0.7982, 0.5], ["Ge", "3k", 0.8058, 0.1942, 0.5], ["Si", "1c", "1/3", "2/3", 0]], "relaxed_in": "r²SCAN", "starting_structure": "a guess, made by putting other elements into another crystal's structure, and relaxing or resizing it with learned potentials"}, "values": {"mean_charges_e": {"Y": 1.84, "Ir": -0.76, "Ge": 0.4, "Si": 1.49}, "charges_of_unlike_sites_e": {"Ir1": -0.68, "Ir2": -0.83}, "mean_basin_volumes_Å3": {"Y": 14.3, "Ir": 18.2, "Ge": 12.7, "Si": 7.3}}, "ground_state": {"method": "r²SCAN", "program": "our DFT code", "energy_above_hull_meV_per_atom": 0, "magnetic_order": "none"}, "run_times": {"this_property": ["Our DFT code, r²SCAN single point with Bader charges (11 atoms, 637 k-points): 71 s on 4 vCPUs (AMD EPYC)."]}}